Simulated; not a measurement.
{"material": "R-3m Ca₂AsI(0001) on I4₁/amd ThCl₄(100)", "family": "junctions of semiconductors and insulators", "design": {"substrate": "ThCl4", "film": "Ca2AsI", "fit": 1}, "method": "One abrupt interface between two stoichiometric slabs in vacuum, at 0 K, with the film strained to the substrate. Indices are on the axes of each space group's standard setting. Each crystal was relaxed beforehand in r²SCAN+rVV10 in VASP. The learned potential PET-MAD ranked its faces and endings, and with D3 chose the arrangement, and but for magnetic metals and some other magnets set the film's thinning and inner displacements and each slab's far face, which DFT holds as they are. r²SCAN+rVV10 in our DFT code (PAW, 480 eV, dipole correction) relaxed up to 6 Å on each side of the interface, and the same atoms of each slab alone, for up to three pairs of endings. The values are those of the pair with the highest work of separation less the cost of its two cuts, which is the potential's less what the bare slabs gain in DFT. Band edges are those of the unstrained bulk crystals in HSE06, plus any spin–orbit shift from r²SCAN in VASP, lined up by the atoms' potentials in each slab's middle, and followed to the interface along any field there.", "check_against_measurements": {"summary": "The valence offsets were compared with published measurements on 103 pairs, whatever face was measured, and the conduction offsets on 40, many of them derived from measured gaps. They were 0.91 and 0.93 eV off (root mean square). Half of the valence offsets were within 0.38 eV, but 19 missed by over 1 eV, and the worst by 3.9 eV. Sorted afterwards, those with a face that is said to be made neutral by a partly filled plane, or with a warning of a field, did no better than predicting no change, and those with a gap of over 6 eV were about 1.2 eV off. The work and the dipole are unchecked. About a fifth of the library was added after this comparison: most of its magnets, ordered alloys and semimetals, every crystal of over 24 atoms, and those with Pr, Nd or a noble gas.", "properties": {"valence offset": {"bar": "missed, with a mean error in a change of 0.92 eV, against a bar of 0.35 and 1.76 for predicting no change", "least_change_taken_as_resolved": "0.95 eV"}, "conduction offset": {"bar": "missed, with a mean error in a change of 0.70 eV, against a bar of 0.35 and 1.42 for predicting no change", "least_change_taken_as_resolved": "0.95 eV"}}}, "known_limit": "Our DFT code often warns that a k-mesh, which is shifted off Γ, lacks the crystal's symmetry. For 107 bulk crystals with that warning, the HSE06 gaps were within 0.1 eV of VASP's. Its effect on the slabs is untested.", "warnings": ["Nothing tests how far the two crystals would react in time, or whether this interface could be grown. Other faces, endings or oxygen contents can give very different values."], "caution": "Some of these results are doubtful; see the notes after them.", "substrate": {"formula": "ThCl4", "space_group": "I4_1/amd", "lattice_lengths_A": [8.504, 8.504, 7.486], "face": "(100)", "cells_in_the_ending": 1, "outer_planes_before_relaxing": "Cl₂, Th₂Cl₄ at 2.7 Å", "on_the_relaxed_bare_face": "each element's outermost atom lies at a depth of 0.0 Å for Cl and 2.5 Å for Th", "hse06_gap_eV": 5.08, "r2scan_rvv10_gap_without_spin_orbit_coupling_eV": 4.2, "spin_orbit_coupling_included": true, "bare_ionisation_energy_eV": 9.08, "bare_electron_affinity_eV": 4.0}, "film": {"formula": "Ca2AsI", "space_group": "R-3m", "lattice_lengths_A": [4.372, 4.372, 22.211], "face": "(0001)", "cells_in_the_ending": 2, "outer_planes_before_relaxing": "I, Ca₂ at 2.3 Å", "on_the_relaxed_bare_face": "each element's outermost atom lies at a depth of 0.0 Å for I, 2.1 Å for Ca and 3.5 Å for As", "note": "The lattice lengths are the unstrained crystal's, and the bare levels the strained film's.", "hse06_gap_eV": 2.1, "r2scan_rvv10_gap_without_spin_orbit_coupling_eV": 1.8, "spin_orbit_coupling_included": true, "bare_ionisation_energy_eV": 4.99, "bare_electron_affinity_eV": 2.88}, "fit": "4 cells of Ca₂AsI(0001) on 1 of ThCl₄(100), with [1-100] along [001], in 63.7 Å² and 98 atoms; the film is strained by −1.1% and −2.8% in the plane and +1.6% along its normal", "values": {"valence_offset_eV": 3.64, "conduction_offset_eV": 0.66, "work_of_separation_J_per_m2": 0.64, "shortest_distance_across_A": 2.88, "interface_dipole_eV": -0.45, "alignment": "staggered (type II), with the lower conduction edge in ThCl₄ and the higher valence edge in Ca₂AsI"}, "standard_errors": {}, "definitions": {"valence_offset_eV": "The film's valence edge less the substrate's.", "conduction_offset_eV": "The film's conduction edge less the substrate's.", "work_of_separation_J_per_m2": "The energy to part the interface into two relaxed slabs, with the film still strained.", "shortest_distance_across_A": "The shortest distance between an atom of the substrate and one of the film.", "interface_dipole_eV": "How far joining raises the film's levels against the substrate's, from where a common vacuum level puts them."}, "search": ["the learned potential PET-MAD, with D3's dispersion, relaxed 32 placings, and has a work of separation of 0.80 J/m² for this one", "ThCl₄ ends, before relaxing and in one cell of its face, in Cl₂, Th₂Cl₄ at 2.7 Å", "Ca₂AsI(0001) is made neutral by a partly filled outer plane, and ends, before relaxing and in 2 cells of its face, in I, Ca₂ at 2.3 Å"], "other_endings": [], "bonding": "shortest distance across 2.88 Å (Ca–Cl, the film's atom first); contacts within 1.17 times their covalent radii and 0.7 Å of both atoms' shortest: Ca–Cl 6.3 per nm² at 2.88–3.13 Å, I–Th 3.1 per nm² at 3.26 Å", "structure": {"cell_A": [[7.486, 0.0, 0.0], [0.0, 8.504, 0.0], [0.0, 0.0, 57.6]], "symbols": "Cl Cl Th Th Cl Cl Cl Cl Cl Cl Cl Cl Th Th Cl Cl Cl Cl Cl Cl Cl Cl Th Th Cl Cl Cl Cl Cl Cl Cl Cl Th Th Cl Cl Cl Cl Cl Cl Cl Cl Th Th Cl Cl Cl Cl Cl Cl I Ca Ca As As Ca Ca I I Ca Ca As As Ca Ca I I Ca Ca As As Ca Ca I I Ca Ca As As Ca Ca I I Ca Ca As As Ca Ca I I Ca Ca As As Ca Ca I", "substrate_atoms": 50, "positions_from_the_learned_potential_A": [[0.13, 0.02, 6.84], [5.44, 4.25, 6.85], [5.81, 4.25, 9.38], [7.29, 0.0, 9.38], [4.98, 6.89, 9.32], [0.63, 5.87, 9.3], [4.98, 1.62, 9.33], [0.64, 2.64, 9.31], [3.26, 4.26, 10.79], [2.35, 8.5, 10.78], [6.23, 4.26, 12.07], [6.88, 0.01, 12.07], [1.87, 0.0, 13.52], [3.74, 4.25, 13.52], [1.3, 2.66, 13.52], [4.32, 1.59, 13.52], [1.3, 5.84, 13.52], [4.32, 6.92, 13.52], [6.91, 0.0, 15.11], [6.19, 4.25, 15.11], [2.44, 0.0, 16.19], [3.17, 4.25, 16.19], [5.61, 4.25, 17.77], [0.0, 0.0, 17.77], [5.04, 6.92, 17.77], [0.57, 5.84, 17.77], [5.04, 1.59, 17.77], [0.57, 2.66, 17.77], [3.17, 4.25, 19.36], [2.44, 0.0, 19.36], [6.19, 4.25, 20.44], [6.91, 0.0, 20.44], [1.87, 0.0, 22.03], [3.74, 4.25, 22.03], [1.3, 2.66, 22.03], [4.32, 1.59, 22.03], [1.3, 5.84, 22.03], [4.32, 6.92, 22.03], [6.89, 8.47, 23.55], [6.23, 4.24, 23.56], [2.36, 0.08, 24.78], [3.24, 4.3, 24.78], [5.71, 4.25, 26.16], [7.38, 8.5, 26.17], [5.02, 6.9, 26.25], [0.57, 5.85, 25.9], [5.07, 1.59, 25.84], [0.58, 2.66, 26.37], [6.56, 5.09, 28.87], [6.46, 0.72, 28.84], [3.03, 3.17, 50.76], [5.25, 3.16, 48.53], [1.79, 1.04, 48.71], [4.12, 1.04, 47.02], [0.37, 3.17, 47.26], [6.66, 1.04, 45.71], [2.8, 3.17, 45.64], [1.61, 1.05, 43.4], [5.35, 3.17, 43.4], [4.11, 1.04, 41.12], [0.37, 3.17, 41.12], [2.86, 3.17, 39.64], [6.6, 5.3, 39.64], [5.34, 3.17, 38.17], [1.6, 1.04, 38.17], [0.36, 3.17, 35.88], [4.1, 1.05, 35.88], [2.85, 3.16, 33.55], [6.61, 1.06, 33.58], [1.59, 1.05, 32.11], [5.36, 3.17, 32.14], [4.1, 1.08, 30.54], [0.32, 3.15, 30.54], [3.29, 3.47, 28.37], [3.03, 7.42, 50.76], [5.25, 7.42, 48.53], [1.79, 5.29, 48.71], [4.12, 5.29, 47.02], [0.37, 7.42, 47.26], [6.66, 5.29, 45.71], [2.8, 7.42, 45.64], [1.61, 5.3, 43.4], [5.35, 7.42, 43.4], [4.11, 5.3, 41.12], [0.37, 7.42, 41.12], [2.86, 7.42, 39.64], [6.6, 1.04, 39.64], [5.34, 7.42, 38.17], [1.6, 5.3, 38.17], [0.36, 7.42, 35.88], [4.1, 5.3, 35.88], [2.82, 7.43, 33.56], [6.61, 5.3, 33.57], [1.6, 5.28, 32.1], [5.32, 7.45, 32.17], [4.15, 5.34, 30.63], [0.27, 7.4, 30.61], [2.38, 7.84, 28.36]], "relaxed_positions_A": [[0.13, 0.02, 6.84], [5.44, 4.25, 6.85], [5.81, 4.25, 9.38], [7.29, 0.0, 9.38], [4.98, 6.89, 9.32], [0.63, 5.87, 9.3], [4.98, 1.62, 9.33], [0.64, 2.64, 9.31], [3.26, 4.26, 10.79], [2.35, 8.5, 10.78], [6.23, 4.26, 12.07], [6.88, 0.01, 12.07], [1.87, 0.0, 13.52], [3.74, 4.25, 13.52], [1.3, 2.66, 13.52], [4.32, 1.59, 13.52], [1.3, 5.84, 13.52], [4.32, 6.92, 13.52], [6.91, 0.0, 15.11], [6.19, 4.25, 15.11], [2.44, 0.0, 16.19], [3.17, 4.25, 16.19], [5.61, 4.25, 17.77], [0.0, 0.0, 17.77], [5.04, 6.92, 17.77], [0.57, 5.84, 17.77], [5.04, 1.59, 17.77], [0.57, 2.66, 17.77], [3.17, 4.25, 19.36], [2.44, 0.0, 19.36], [6.19, 4.25, 20.44], [6.91, 0.0, 20.44], [1.87, 0.0, 22.03], [3.74, 4.25, 22.03], [1.3, 2.66, 22.03], [4.32, 1.59, 22.03], [1.3, 5.84, 22.03], [4.32, 6.92, 22.03], [6.92, 8.46, 23.54], [6.18, 4.23, 23.55], [2.39, 0.07, 24.72], [3.22, 4.28, 24.73], [5.7, 4.22, 26.23], [7.39, 8.47, 26.22], [5.02, 6.88, 26.2], [0.55, 5.84, 25.82], [5.08, 1.58, 25.78], [0.58, 2.64, 26.27], [6.61, 5.05, 28.79], [6.42, 0.69, 28.78], [3.03, 3.2, 50.73], [5.25, 3.19, 48.51], [1.79, 1.07, 48.69], [4.12, 1.07, 46.99], [0.37, 3.2, 47.24], [6.66, 1.07, 45.68], [2.8, 3.2, 45.61], [1.61, 1.07, 43.38], [5.35, 3.2, 43.38], [4.11, 1.07, 41.1], [0.37, 3.2, 41.1], [2.86, 3.2, 39.62], [6.6, 5.32, 39.62], [5.35, 3.2, 38.14], [1.6, 1.07, 38.14], [0.36, 3.2, 35.86], [4.1, 1.07, 35.86], [2.85, 3.2, 33.58], [6.61, 1.08, 33.6], [1.59, 1.08, 32.11], [5.35, 3.18, 32.15], [4.09, 1.09, 30.62], [0.32, 3.19, 30.64], [3.3, 3.52, 28.32], [3.03, 7.45, 50.73], [5.25, 7.44, 48.51], [1.79, 5.32, 48.69], [4.12, 5.32, 46.99], [0.37, 7.45, 47.24], [6.66, 5.32, 45.68], [2.8, 7.45, 45.61], [1.61, 5.32, 43.38], [5.35, 7.45, 43.38], [4.11, 5.32, 41.1], [0.37, 7.45, 41.1], [2.86, 7.45, 39.62], [6.6, 1.07, 39.62], [5.35, 7.45, 38.14], [1.6, 5.32, 38.14], [0.36, 7.45, 35.86], [4.1, 5.32, 35.86], [2.83, 7.46, 33.58], [6.61, 5.32, 33.59], [1.6, 5.32, 32.1], [5.32, 7.47, 32.15], [4.14, 5.33, 30.69], [0.29, 7.45, 30.67], [2.35, 7.89, 28.3]], "largest_force_eV_per_A": 0.052}, "notes_on_the_results": {"warnings": ["Ca₂AsI's bare levels, and so the dipole, are those of its partly filled plane, and may be far from a real surface's. So may the line-up, where the crystals hardly bond."]}, "run_times": ["structure search with the learned potential PET-MAD and D3 (98 atoms): 158 s on 16 vCPUs (AMD EPYC).", "r²SCAN+rVV10 potentials and edges of a bulk crystal in our DFT code, 2 runs (4 to 10 atoms): 5 to 8 s each on 16 vCPUs (AMD EPYC).", "HSE06 band edges of a bulk crystal in our DFT code, 2 runs (4 to 10 atoms): 9 to 11 s each on 16 vCPUs (AMD EPYC).", "r²SCAN+rVV10 relaxation of a slab in our DFT code, 3 runs (48 to 98 atoms): 29 to 217 s each on 16 vCPUs (AMD EPYC).", "r²SCAN+rVV10 single point of a slab in our DFT code, 3 runs (48 to 98 atoms): 37 to 251 s each on 16 vCPUs (AMD EPYC, Intel Xeon)."]}